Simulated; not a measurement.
{"series": "The ideal strength of tetragonal crystals in tension along [0 0 1]", "what_changes": "the crystal", "about": "These values are gathered from the members' own records, and the series may have further members that aren't given here. A pair of members is compared in the methods that have both. The methods disagree on it if two put it in opposite orders, each by more than any stated margin, and it's otherwise too close to tell if one is within that margin. Signs are counted likewise. A percentage is null where the mean size is within the margin. Agreement between methods doesn't show that they're right.", "quantities": [{"quantity": "the peak stress, in GPa", "methods_and_checks": ["The ideal strength is the first peak of the true stress against the engineering strain, along a path that keeps the cell's periodicity and the symmetry that the load leaves. It is an upper bound for a crystal with no defects, and real ones usually fail far below it. Each functional followed its own path in VASP 6.6.1 (a patched build), but any value of HSE06's is an estimate from a single point. On the cases calculated so far, the main method missed its check against published measurements, most of them taken from abstracts or at second hand: the limit in tension should be at least the strength of the best whiskers, nanowires and sheets, and was 2.4 times that at the median of 31 axes. But it was over 10% below in 5, mostly fcc metals along [1 1 0], whose measurements are themselves doubtful. Over all, the order was right in 84% of the pairs whose measurements differ by over 30%."], "members": [{"member": "tetragonal ZrO2", "note": "In r²SCAN the path becomes unstable at about 3.5% strain and 8.14 GPa, which is 45% of its highest stress, by a long elastic wave that runs along about (1, 0, 0) in x, y and z and moves the atoms along (0, 0, 1). Beyond that the crystal would leave this path. It may fail there, or turn into a less symmetric form that carries more, which wasn't followed.", "r2SCAN": 18.1, "PBEsol": 18.3, "RPBE": 10.5, "HSE06": 16.9}, {"member": "tetragonal HfO2", "note": "In r²SCAN the path becomes unstable at about 2.3% strain and 6.4 GPa, which is 33% of its highest stress, by a long elastic wave that runs along about (1, 0, 0) in x, y and z and moves the atoms along (0, 0, 1). Beyond that the crystal would leave this path. It may fail there, or turn into a less symmetric form that carries more, which wasn't followed.", "r2SCAN": 19.4, "PBEsol": 19.5, "RPBE": 11.8, "HSE06": 18.1}], "agreement": {"margin": 0.2, "all methods": {"on_each_member's_sign": {"agree": 2, "disagree": 0}, "on_each_pair's_order": {"agree": 1, "disagree": 0}}, "PBEsol against r2SCAN": {"on_each_member's_sign": {"agree": 2, "disagree": 0}, "on_each_pair's_order": {"agree": 1, "disagree": 0}, "mean_difference": 0.15, "mean_absolute_difference_as_percent_of_the_mean_size": 0.8, "mean_absolute_difference_in_changes_between_members_as_percent_of_their_mean_size": 7.7}, "RPBE against r2SCAN": {"on_each_member's_sign": {"agree": 2, "disagree": 0}, "on_each_pair's_order": {"agree": 1, "disagree": 0}, "mean_difference": -7.6, "mean_absolute_difference_as_percent_of_the_mean_size": 40.5, "mean_absolute_difference_in_changes_between_members_as_percent_of_their_mean_size": 0.0}, "HSE06 against r2SCAN": {"on_each_member's_sign": {"agree": 2, "disagree": 0}, "on_each_pair's_order": {"agree": 1, "disagree": 0}, "mean_difference": -1.25, "mean_absolute_difference_as_percent_of_the_mean_size": 6.7, "mean_absolute_difference_in_changes_between_members_as_percent_of_their_mean_size": 7.7}}}, {"quantity": "the strain at the peak, in per cent", "methods_and_checks": ["The ideal strength is the first peak of the true stress against the engineering strain, along a path that keeps the cell's periodicity and the symmetry that the load leaves. It is an upper bound for a crystal with no defects, and real ones usually fail far below it. Each functional followed its own path in VASP 6.6.1 (a patched build), but any value of HSE06's is an estimate from a single point. On the cases calculated so far, the main method missed its check against published measurements, most of them taken from abstracts or at second hand: the limit in tension should be at least the strength of the best whiskers, nanowires and sheets, and was 2.4 times that at the median of 31 axes. But it was over 10% below in 5, mostly fcc metals along [1 1 0], whose measurements are themselves doubtful. Over all, the order was right in 84% of the pairs whose measurements differ by over 30%."], "members": [{"member": "tetragonal ZrO2", "note": "In r²SCAN the path becomes unstable at about 3.5% strain and 8.14 GPa, which is 45% of its highest stress, by a long elastic wave that runs along about (1, 0, 0) in x, y and z and moves the atoms along (0, 0, 1). Beyond that the crystal would leave this path. It may fail there, or turn into a less symmetric form that carries more, which wasn't followed.", "r2SCAN": 17.5, "PBEsol": 15.0, "RPBE": 15.0}, {"member": "tetragonal HfO2", "note": "In r²SCAN the path becomes unstable at about 2.3% strain and 6.4 GPa, which is 33% of its highest stress, by a long elastic wave that runs along about (1, 0, 0) in x, y and z and moves the atoms along (0, 0, 1). Beyond that the crystal would leave this path. It may fail there, or turn into a less symmetric form that carries more, which wasn't followed.", "r2SCAN": 15.0, "PBEsol": 15.0, "RPBE": 15.0}], "agreement": {"margin": 2.0, "all methods": {"on_each_member's_sign": {"agree": 2, "disagree": 0}, "on_each_pair's_order": {"agree": 0, "disagree": 0, "too_close_to_tell": 1}}, "PBEsol against r2SCAN": {"on_each_member's_sign": {"agree": 2, "disagree": 0}, "on_each_pair's_order": {"agree": 0, "disagree": 0, "too_close_to_tell": 1}, "mean_difference": -1.25, "mean_absolute_difference_as_percent_of_the_mean_size": 7.7, "mean_absolute_difference_in_changes_between_members_as_percent_of_their_mean_size": 100.0}, "RPBE against r2SCAN": {"on_each_member's_sign": {"agree": 2, "disagree": 0}, "on_each_pair's_order": {"agree": 0, "disagree": 0, "too_close_to_tell": 1}, "mean_difference": -1.25, "mean_absolute_difference_as_percent_of_the_mean_size": 7.7, "mean_absolute_difference_in_changes_between_members_as_percent_of_their_mean_size": 100.0}}}]}